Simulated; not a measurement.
{"title": "Diffusion of Ag through ZrN, as an interstitial", "series": ["Ag in conducting nitrides, between the sites", "Guests in ZrN, between the sites"], "method": "Plane-wave PAW DFT in our DFT code, in a neutral periodic cell of the ideal crystal, of fixed size, at 0 K, with no zero-point energy or spin–orbit coupling. The learned potential PET-OMat-S 1.0 proposed starting structures, and gives none of the values. r²SCAN relaxed them with quicker settings: a 2×2×2 k-mesh, a smearing of 0.2 eV, coarser grids, larger cores for a host's late metals, and plane waves that fade out around 390 eV. r²SCAN's energies are single points at those structures, on a 6×6×6 mesh (interpolated from a coarser one) with that cutoff at 510 eV and a search for lower electronic and magnetic states, and are extrapolated from a smearing of 0.1 eV to none. PBEsol, RPBE and optB86b-vdW gave single points on the coarse mesh, with spin only where r²SCAN has moments and with those structures stretched to each one's own lattice, and take r²SCAN's correction for the mesh. HSE06 did likewise at r²SCAN's lattice, for r²SCAN's lowest form and highest saddle alone, though a hybrid on so coarse a mesh is unreliable in a conductor.", "search": "The potential found 12 forms and tried 81 paths between them. r²SCAN then made 18 relaxations, screened the saddles that could matter by single points, and made 5 climbing-image elastic bands, from bent starts. No saddle's vibrations were calculated. The search lets the guest push out a host atom that stays near, but adds no other defect to the ideal crystal. This is diffusion through the perfect lattice, while in a real film grain boundaries are often much faster.", "definitions": "The migration barrier is the highest saddle of the lowest path found on which the guest can travel without end, over the defect's lowest form. The highest saddle over the guest's own element is the solution energy plus the barrier. The guest comes from face-centred cubic Ag. A relaxation volume is by how much the defect would swell a free crystal, and directions are on the conventional cell's three axes.", "known_errors": "Interstitials' barriers in compounds haven't been checked against measurements. In tests, a final mesh 1.6 times as dense moved 9 barriers by 0.01 eV on average (0.4% of their size, and 0.03 eV at most), and 21 vacancies' formation energies by 0.03 eV on average (1.4% of their size, and 0.13 eV at most). Cells of twice the size moved 14 barriers by 0.09 eV on average (3.0% of their size, and 0.39 eV at most), and 12 vacancies' formation energies by 0.07 eV on average (2.3% of their size, and 0.29 eV at most). VASP in our DFT code's place moved 7 barriers by 0.01 eV on average (0.3% of their size, and 0.02 eV at most), and 4 vacancies' formation energies by 0.01 eV on average (0.3% of their size, and 0.02 eV at most). The search can miss a lower path or form. Of 53 routes that a test searched again, twice as hard and with other potentials, 4 ended with a saddle or a resting form over 0.1 eV lower, and 2 with one that much higher, by up to 23% of the barrier. ", "host": {"name": "ZrN", "structure": "rock salt", "space_group": "Fm-3m (225)", "r²SCAN lattice constants, Å": [4.586, 4.586, 4.586], "r²SCAN bulk modulus, GPa": 262, "supercell": "128 sites, at least 12.97 Å from their images", "formation energy, eV per atom": {"r²SCAN": -1.94, "PBEsol": -1.94, "RPBE": -1.54, "optB86b-vdW": -1.95}, "r²SCAN mean Bader charges, e": {"Zr": 1.98, "N": -1.98}, "r²SCAN chemical potentials, in eV from the pure elements'": {"Zr-rich (where N vacancies cost nothing)": {"Zr": -0.4, "N": -3.48}, "N-rich (where Zr vacancies cost nothing)": {"Zr": -2.62, "N": -1.26}}}, "values": {"migration barrier, eV": {"r²SCAN": 1.4, "PBEsol": 1.37, "RPBE": 1.39, "optB86b-vdW": 1.42, "HSE06": 1.56}, "solution energy, eV": {"r²SCAN": 10.32, "PBEsol": 10.3, "RPBE": 9.91, "optB86b-vdW": 10.18}, "highest saddle over the guest's own element, eV": {"r²SCAN": 11.72, "PBEsol": 11.66, "RPBE": 11.3, "optB86b-vdW": 11.59}, "directions": "That barrier is for travel in all three dimensions.", "with the guest never resting on a host atom's site": {"lowest such form over the lowest of all, eV": {"r²SCAN": 0.87, "PBEsol": 0.84, "RPBE": 0.91, "optB86b-vdW": 0.93}, "migration barrier from that form, eV": {"r²SCAN": 0.53, "PBEsol": 0.53, "RPBE": 0.48, "optB86b-vdW": 0.49}}, "agreement": "r²SCAN, PBEsol, RPBE and optB86b-vdW put the migration barrier from 1.37 to 1.42 eV, a spread of 4% of r²SCAN's value."}, "rates": {"about": "Each is log₁₀ of a rate in s⁻¹, as ν exp(−E/kT) with that functional's energy. ν is 2.1 THz, the frequency in a sine-shaped well of the limiting hop's r²SCAN height, length and mass. That leaves out the entropy and the number of equivalent hops, which can add two or more decades, and an error of 0.1 eV is 0.75 decades at 400 °C.", "one interstitial's passages over the highest saddle": {"100 °C": {"r²SCAN": -6.6, "PBEsol": -6.1, "RPBE": -6.5, "optB86b-vdW": -6.8}, "400 °C": {"r²SCAN": 1.8, "PBEsol": 2.1, "RPBE": 1.9, "optB86b-vdW": 1.7}, "800 °C": {"r²SCAN": 5.8, "PBEsol": 5.9, "RPBE": 5.8, "optB86b-vdW": 5.7}}}, "the lowest form, in r²SCAN": {"form": "The guest is on a site of N, 0.17 Å from its centre. An atom of N (2.1 Å from the guest) lies off the sites, 2.04 Å from an atom of Zr.", "guest's nearest atoms' distances, Å": {"N": [2.05], "Zr": [2.48, 2.48, 2.48, 2.6, 2.6, 2.6]}, "guest's Bader charge, e": -0.98, "guest's Bader volume, Å³": 18.0, "guest's moment, μB": 0.0, "relaxation volume, Å³": 26.9, "atoms around the guest (x y z from it, Å)": "N 1.18 1.18 1.18; Zr 0.09 -2.47 0.09; Zr -2.47 0.09 0.09; Zr 0.09 0.09 -2.47; Zr 2.60 0.10 0.10; Zr 0.10 0.10 2.60; Zr 0.10 2.60 0.10; N 0.09 -2.23 -2.23; N -2.23 -2.23 0.09; N -2.23 0.09 -2.23; N 0.10 -2.21 2.42; N 2.42 -2.21 0.10; N -2.21 0.10 2.42; N -2.21 2.42 0.10; N 2.42 0.10 -2.21; N 0.10 2.42 -2.21"}, "the highest saddle, in r²SCAN": {"on a hop in which": "the guest moves 2.28 Å", "guest's nearest atoms' distances, Å": {"N": [1.98, 1.98], "Zr": [2.31, 2.31]}, "guest's Bader charge, e": 0.12, "guest's Bader volume, Å³": 13.2, "guest's moment, μB": 0.0, "relaxation volume, Å³": 26.5, "atoms around the guest (x y z from it, Å)": "N 1.40 -1.40 0.00; N -1.40 1.40 0.00; Zr 1.63 1.64 0.00; Zr -1.64 -1.63 0.00; N 1.20 1.20 2.25; N -1.20 -1.20 -2.25; N -1.20 -1.20 2.26; N 1.20 1.20 -2.26; Zr 1.17 -1.17 2.32; Zr 1.17 -1.17 -2.32; Zr -1.17 1.18 2.31; Zr -1.18 1.17 -2.32"}, "path": {"about": "Energies here are r²SCAN's with the quicker settings, over form A, which is the lowest with the final ones. These hops can be repeated without end, and each round advances the guest by 1.62 Å along [1 0 1] on average.", "forms": {"A": {"energy, eV": 0.0, "form": "The guest is on a site of N, 0.17 Å from its centre. An atom of N (2.1 Å from the guest) lies off the sites, 2.04 Å from an atom of Zr."}, "B": {"energy, eV": 0.8, "form": "The guest lies off the sites, 1.97 Å from the nearest."}}, "hops": [{"from": "B", "to": "B", "in which": "the guest moves 2.28 Å", "top, eV": 1.34}]}, "run_times": ["r²SCAN relaxation of the perfect supercell, in our DFT code (128 atoms): 57 s on 16 vCPUs (AMD EPYC).", "r²SCAN single points at the full cutoff, on the fine mesh with a search for lower electronic states, and on the coarse mesh, in our DFT code, 4 runs (128 to 129 atoms): 1,039 to 1,250 s each on 16 vCPUs (AMD EPYC, Intel Xeon).", "single points in PBEsol, RPBE, optB86b-vdW, in our DFT code, 2 runs (128 to 129 atoms): 121 to 772 s each on 8 vCPUs (AMD EPYC, Intel Xeon).", "relaxations of a reference crystal or molecule in each functional, in our DFT code, 8 runs (1 to 2 atoms): 6 to 15 s each on 8 vCPUs (AMD EPYC).", "a search for forms and paths with the learned potential PET-OMat-S 1.0, which only proposes structures (129 atoms): 1,657 s on 8 vCPUs (AMD EPYC).", "a stretch of the search for the lowest path, which is many r²SCAN relaxations and elastic bands, in our DFT code, 2 runs (129 atoms): 835 to 3,045 s each on 16 vCPUs (AMD EPYC).", "single points in HSE06, in our DFT code (129 atoms): 60 s on one H200."]}